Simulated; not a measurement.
{"title": "Diffusion of O through Cu, as an interstitial", "series": ["Light impurities in Cu, between the sites", "O in elemental metals, between the sites"], "method": "Plane-wave PAW DFT in VASP 6.6.1, in a neutral periodic cell of the ideal crystal, of fixed size, with no spin–orbit coupling. The supercells have no spin, though PBEsol tested the guest's main structures for a moment. The learned potentials PET-MAD-S 1.6 and PET-OMat-S 1.0 proposed structures and shaped the optimiser's steps, and give none of the values. r²SCAN relaxed them with quicker settings: a coarse 2×2×2 k-mesh, a smearing of 0.2 eV, a cutoff of 400 eV, and softer PAW datasets, some with fewer semicore shells. Those also gave the guest's force constants, by central differences with the host held still. Its final energies are single points at 500 eV, with the recommended or harder datasets, on a 6×6×6 mesh in the coarse mesh's density (Harris's energy), extrapolated from a smearing of 0.1 eV to none. For those each structure was given any symmetry that it had within 0.1 Å, and stretched to those datasets' lattice, which was relaxed at 800 eV. r²SCAN+rVV10, PBEsol and RPBE gave single points at those structures on the coarse mesh, stretched to each one's own lattice (for r²SCAN+rVV10 only to first order, by the pressure), and take r²SCAN's correction for the mesh and its force constants. Each relaxed its own gases and elements.", "search": "Between them the potentials found 8 forms and tried 50 paths. r²SCAN's runs on those that could matter numbered 3 for single points, 1 for relaxations and 1 for searches for saddles. Each new saddle that converged was followed down to its ends. Twenty random cases were searched again, harder and from another seed but with the same potentials. They gave no path that was over 0.02 eV (1%) lower. The guest may push out a host atom that stays near, but the crystal has no other defect. In a real film, grain boundaries are often much faster than the lattice.", "definitions": "A migration barrier is the highest saddle of the lowest path found on which the guest can travel without end in those directions, over its lowest form. Directions are on the conventional cell's three axes. The diffusivity is a lone interstitial's, from harmonic transition-state theory for each hop found, summed over the crystal's network of them. It counts only the guest's own vibrations, and leaves out the host's, tunnelling, recrossing, expansion, melting and changes of phase. The theory fails where a barrier is under a few kT, and an error of 0.1 eV is 0.75 decades at 400 °C. The activation energy and D₀ are those of the tangent to ln D against 1/kT. The permeability is the interstitials' steady flux times a film's thickness, with 1 bar of each named gas on one side and no guest on the other. It assumes a dilute solution, surfaces in equilibrium with the gases, and that no compound of the guest forms, so under a reactive gas it's only a coefficient, to be scaled down to the guest's real activity. A relaxation volume is the defect's swelling of the crystal at a fixed shape: the rise in the cell's pressure times its volume, over the bulk modulus for an even scaling of the perfect crystal. A free crystal's can differ much where the crystal is anisotropic or its atoms shift under pressure, and a small one even in sign. The strain energy is roughly what the even swelling would release, and hasn't been taken off.", "known_errors": "The main method was set against measurements of B, C, N or O in metals, few of which are the metals of chips: 17 activation energies were off by 11% on average (0.16 eV, at worst 0.59, and 8 too high), and their changes between hosts by 43%, with the right sign in 26 of the 27 large ones; 14 diffusivities were off by 1.3 decades on average (at worst 2.8, and 2 too high). That missed our marks for the diffusivities. Any other quantity here is unchecked. In tests, a still finer mesh moved barriers by up to 0.04 eV (3%) in eight cases, harder datasets at 600 eV by up to 0.01 eV (1%) in six, and a self-consistent density by as much in five. The fine mesh's own correction can be 0.2 eV (about 10%), so the path that the coarse one chose may not be quite the lowest. The cell's size wasn't tested. Relaxation volumes come from the coarse mesh, and were up to 12% off for five interstitials, and probably about 20% for copper's vacancy, though one doubtful test gave 50%. A hop that seemed to lie well under the highest had only one single point, which can miss its top.", "host": {"name": "Cu", "structure": "face-centred cubic", "space_group": "Fm-3m (225)", "r²SCAN lattice constants, Å": [3.574, 3.574, 3.574], "r²SCAN bulk modulus, under a uniform stretch with no relaxation, GPa": 162, "supercell": "108 sites, about 11 Å or more from their images"}, "traps": "In r²SCAN, a vacancy binds this guest by 0.90 eV. Such traps lower the effective diffusivity, but not the steady permeation by interstitials.", "values": {"migration barrier in all three dimensions, eV": {"static": {"r²SCAN": 0.6, "r²SCAN+rVV10": 0.63, "PBEsol": 0.6, "RPBE": 0.45}, "with zero-point energies": {"r²SCAN": 0.59, "r²SCAN+rVV10": 0.62, "PBEsol": 0.59, "RPBE": 0.45}}, "agreement": "r²SCAN, r²SCAN+rVV10, PBEsol and RPBE put the lowest static barrier from 0.45 to 0.63 eV, a spread of 30% of r²SCAN's value.", "diffusivity": {"log₁₀ D, with D in m²/s": {"100 °C": {"r²SCAN": -14.4, "r²SCAN+rVV10": -14.9, "PBEsol": -14.5, "RPBE": -12.5}, "400 °C": {"r²SCAN": -10.8, "r²SCAN+rVV10": -11.1, "PBEsol": -10.8, "RPBE": -9.8}, "800 °C": {"r²SCAN": -9.2, "r²SCAN+rVV10": -9.3, "PBEsol": -9.2, "RPBE": -8.5}}, "activation energy at 400 °C, eV": {"r²SCAN": 0.6, "r²SCAN+rVV10": 0.63, "PBEsol": 0.6, "RPBE": 0.46}, "log₁₀ D₀ at 400 °C, with D₀ in m²/s": {"r²SCAN": -6.3, "r²SCAN+rVV10": -6.3, "PBEsol": -6.3, "RPBE": -6.3}}, "log₁₀ of the permeability, in atoms m⁻¹ s⁻¹": {"under O₂": {"100 °C": {"r²SCAN": 8.8, "r²SCAN+rVV10": 8.6, "PBEsol": 6.3, "RPBE": 5.4}, "400 °C": {"r²SCAN": 12.9, "r²SCAN+rVV10": 12.8, "PBEsol": 11.5, "RPBE": 11.0}, "800 °C": {"r²SCAN": 14.9, "r²SCAN+rVV10": 14.8, "PBEsol": 14.0, "RPBE": 13.7}}, "under H₂O and H₂": {"100 °C": {"r²SCAN": -19.5, "r²SCAN+rVV10": -19.7, "PBEsol": -24.0, "RPBE": -21.3}, "400 °C": {"r²SCAN": -1.6, "r²SCAN+rVV10": -1.7, "PBEsol": -4.1, "RPBE": -2.7}, "800 °C": {"r²SCAN": 6.8, "r²SCAN+rVV10": 6.7, "PBEsol": 5.2, "RPBE": 6.2}}}}, "the lowest form, in r²SCAN": {"form": "The guest lies 1.79 Å from the nearest site, which is one of Cu.", "guest's nearest atoms' distances, Å": {"Cu": [1.97, 1.97, 1.97, 1.97, 1.97, 1.97]}, "guest's Bader charge, e": -1.13, "guest's Bader volume, Å³": 8.2, "quanta of the guest's vibrations, meV": [51, 51, 51], "relaxation volume, Å³": 11.5, "strain energy of the fixed cell, eV": 0.05, "atoms around the guest (x y z from it, Å)": "Cu 0.00 -1.97 0.00; Cu -1.97 0.00 0.00; Cu 0.00 0.00 -1.97; Cu 0.00 0.00 1.97; Cu 1.97 0.00 0.00; Cu 0.00 1.97 0.00; Cu -1.81 -1.81 -1.81; Cu -1.81 -1.81 1.81; Cu 1.81 -1.81 -1.81; Cu 1.81 -1.81 1.81; Cu -1.81 1.81 -1.81; Cu -1.81 1.81 1.81; Cu 1.81 1.81 -1.81; Cu 1.81 1.81 1.81"}, "the highest saddle for travel in all three dimensions, in r²SCAN": {"on a hop in which": "the guest moves 1.54 Å", "form": "The guest lies 1.46 Å from the nearest site, which is one of Cu.", "guest's nearest atoms' distances, Å": {"Cu": [1.85, 1.85, 1.85, 2.05]}, "guest's Bader charge, e": -1.06, "guest's Bader volume, Å³": 8.7, "quanta of the guest's vibrations across the path, meV": [68, 68], "relaxation volume, Å³": 13.5, "strain energy of the fixed cell, eV": 0.07, "atoms around the guest (x y z from it, Å)": "Cu 0.75 -1.51 -0.75; Cu -1.51 0.75 -0.75; Cu 0.75 0.75 1.51; Cu -1.19 -1.19 1.19; Cu 0.58 0.58 -2.42; Cu 2.42 0.58 -0.58; Cu 0.58 2.42 -0.58; Cu -1.23 -1.23 -2.43; Cu 2.43 -1.23 1.23; Cu -1.23 2.43 1.23; Cu -1.22 -3.03 -0.62; Cu 0.62 -3.03 1.22; Cu -3.03 -1.22 -0.62; Cu 0.62 -1.22 3.03; Cu -3.03 0.62 1.22; Cu -1.22 0.62 3.03"}, "path": {"about": "These hops can be repeated without end, with any steps between forms that differ by under 0.35 Å, which are taken to have no barrier and aren't listed. Energies here are r²SCAN's with the quicker settings, which can be 0.1 eV or more off, over form A, which is the lowest. A form with no energy wasn't fully relaxed in DFT, and its shape may be a learned potential's.", "forms": {"A": {"energy, eV": 0.0, "form": "The guest lies 1.79 Å from the nearest site, which is one of Cu.", "guest's nearest atoms' distances, Å": {"Cu": [1.97, 1.97, 1.97, 1.97, 1.97, 1.97]}}, "B": {"energy, eV": null, "form": "The guest lies 1.54 Å from the nearest site, which is one of Cu.", "guest's nearest atoms' distances, Å": {"Cu": [1.85, 1.85, 1.85, 1.85]}}}, "hops": [{"from": "A", "to": "B", "in which": "the guest moves 1.54 Å", "top, eV": 0.63}, {"from": "B", "to": "A", "in which": "the guest moves 1.54 Å", "top, eV": 0.63}]}, "run_times": ["a perfect crystal, relaxed in r²SCAN in VASP, 3 runs (1 atoms): 43 to 139 s each on 32 vCPUs (AMD EPYC).", "a perfect crystal, relaxed in PBEsol in VASP, 2 runs (1 atoms): 47 to 59 s each on 32 vCPUs (AMD EPYC).", "a perfect crystal, relaxed in RPBE in VASP, 2 runs (1 atoms): 54 to 70 s each on 32 vCPUs (AMD EPYC, Intel Xeon).", "a perfect crystal, relaxed in r²SCAN+rVV10 in VASP, 2 runs (1 atoms): 77 to 83 s each on 32 vCPUs (Intel Xeon).", "a reference gas, relaxed in r²SCAN in VASP, with its vibrations, 3 runs (2 to 3 atoms): 197 to 478 s each on 16 vCPUs (AMD EPYC).", "a reference gas, relaxed in PBEsol in VASP, with its vibrations, 3 runs (2 to 3 atoms): 195 to 297 s each on 16 vCPUs (AMD EPYC, Intel Xeon).", "a reference gas, relaxed in RPBE in VASP, with its vibrations, 3 runs (2 to 3 atoms): 90 to 297 s each on 16 vCPUs (AMD EPYC, Intel Xeon).", "a reference gas, relaxed in r²SCAN+rVV10 in VASP, with its vibrations, 3 runs (2 to 3 atoms): 550 to 1,077 s each on 16 vCPUs (AMD EPYC).", "single points in r²SCAN and r²SCAN+rVV10 in VASP, with Bader charges by critic2, and r²SCAN's levels on the fine mesh, 3 runs (108 to 109 atoms): 1,511 to 3,046 s each on 32 vCPUs (AMD EPYC, Intel Xeon).", "a PBEsol single point in VASP, on the coarse mesh, 3 runs (108 to 109 atoms): 657 to 873 s each on 16 vCPUs (AMD EPYC, Intel Xeon).", "a RPBE single point in VASP, on the coarse mesh, 3 runs (108 to 109 atoms): 582 to 798 s each on 16 vCPUs (AMD EPYC, Intel Xeon).", "a search for forms and paths with the learned potential PET-MAD-S 1.6, which only proposes structures (109 atoms): 629 s on 8 vCPUs (AMD EPYC).", "a search for forms and paths with the learned potential PET-OMat-S 1.0, which only proposes structures (109 atoms): 213 s on 8 vCPUs (AMD EPYC).", "the choice of the next runs, with any further paths from the learned potential PET-MAD-S 1.6, 3 runs: 2 to 3 s each on 4 vCPUs (AMD EPYC).", "a r²SCAN single point in VASP, to screen a proposed structure, 3 runs (109 atoms): 417 to 453 s each on 16 vCPUs (AMD EPYC, Intel Xeon).", "a r²SCAN relaxation in VASP, with the guest's force constants (109 atoms): 2,701 s on 32 vCPUs (AMD EPYC).", "a r²SCAN search for a saddle in VASP, with the guest's force constants and a descent to its ends (109 atoms): 3,922 s on 32 vCPUs (Intel Xeon).", "PBEsol single points in VASP, with and without spin, 2 runs (109 atoms): 1,308 to 1,360 s each on 16 vCPUs (AMD EPYC, Intel Xeon)."]}